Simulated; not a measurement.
{"property": "ideal tensile strength", "host": "CdS", "host_structure": "wurtzite", "load": "tension along [2 -1 -1 0]", "series": ["Ideal strengths of wurtzite CdS", "The ideal strength of wurtzite crystals in tension along [2 -1 -1 0]"], "definition": "The crystal is stretched along [2 -1 -1 0], which is z, with its atoms and the other five stresses relaxed. The x axis is along [0 0 0 1]. The ideal strength is the first peak of the true stress against the engineering strain, along a path that keeps the cell's periodicity and the symmetry that the load leaves. It is an upper bound for a crystal with no defects, and real ones usually fail far below it.", "method": "r²SCAN, PBEsol and RPBE each relaxed the crystal and followed its own path, in VASP 6.6.1 (a patched build), in a cell of 4 atoms with 1,152 k-points and Gaussian smearing of 0.1 eV. All values are from plane waves to 600 eV and the PAW datasets Cd_GW and S_h. Stresses were corrected for the basis's Pulay stress. An optimiser of ours relaxed whatever the load's symmetry leaves free, until what was left should change the stress by about 1% or 0.02 GPa, though a point, even the peak, can be some 6% high where the crystal is about to give way. The highest point was then nudged, within that symmetry, and relaxed again more tightly. A fall of under 2% or 0.03 GPa isn't counted as a peak. The peak is the highest calculated point, so its strain can be off by half a step, and its stress can be about 2% low. HSE06 is a single point at r²SCAN's peak, on 81 k-points. Its stress is the slope of its energy along that path, with r²SCAN's change to the finer mesh added, so it only estimates its own peak. The runs had no spin. r²SCAN's path was tested near its highest stress, and further back if it was unstable there. The test took the phonons by finite displacements (Phonopy), at the 8 wavevectors of a supercell of 32 atoms with 32 k-points, and long waves in every direction from the elastic constants under that stress. It misses instabilities at other wavevectors, and any that has healed by that strain. Wavevectors are in the conventional cell's reciprocal vectors. Gaps are those on the k-mesh. There is no spin–orbit coupling, zero-point motion or temperature.", "known_errors": "On the cases calculated so far, the main method missed its check against published measurements, most of them taken from abstracts or at second hand: the limit in tension should be at least the strength of the best whiskers, nanowires and sheets, and was 2.4 times that at the median of 31 axes. But it was over 10% below in 5, mostly fcc metals along [1 1 0], whose measurements are themselves doubtful. Over all, the order was right in 84% of the pairs whose measurements differ by over 30%. In a sample of cases, a finer k-mesh with less smearing moved most peaks by under 1%, but several metals' by up to 7%. Where a curve pauses, the mesh can also decide whether that pause counts as the first peak, and so change the value severalfold. Single points in a second code, our DFT code, on the same structures gave most peak stresses within 2%, and all over 1 GPa within 6%. Where PBEsol's peak was estimated in the same way as HSE06's, as a test, it missed that functional's own by 1% at the median, but by over 10% in a few cases.", "peak_stress_GPa": {"r2SCAN": 6.08, "PBEsol": 6.35, "RPBE": 6.51, "HSE06": 7.57}, "agreement": "The methods span 1.49 GPa, or 22% of their mean size.", "strain_at_the_peak_percent": {"r2SCAN": 19.1, "PBEsol": 20.0, "RPBE": 25.0}, "how_the_path_ends": {"r2SCAN, PBEsol and RPBE": "The stress passes through a smooth peak."}, "earlier_instability": "In r²SCAN no tested phonon or long wave is clearly unstable at a strain of 17.5%, where the stress is 98% of its highest.", "peak_stress_over_modulus_under_this_load_r2SCAN": 0.125, "unstrained_crystal": {"space_group": "P6_3mc (186)", "conventional_cell_to_which_the_indices_refer": {"r2SCAN": {"a_ang": 4.162, "c_ang": 6.763, "gamma": 120.0}, "PBEsol": {"a_ang": 4.124, "c_ang": 6.712, "gamma": 120.0}, "RPBE": {"a_ang": 4.254, "c_ang": 6.921, "gamma": 120.0}}, "modulus_under_this_load_from_the_elastic_constants_r2SCAN_GPa": 49, "the_same_from_a_parabola_through_the_path's_first_three_points_r2SCAN_GPa": 49, "structure_r2SCAN": {"cell_ang": [[0.0, 0.0, 4.162], [0.0, -3.604, -2.081], [6.763, 0.0, 0.0]], "atoms_ang": ["Cd 0.000 -2.403 0.000", "Cd 3.382 -1.201 2.081", "S 2.549 -2.403 0.000", "S 5.931 -1.201 2.081"]}}, "path_r2SCAN": {"columns": ["strain_percent", "stress_GPa", "energy_meV_per_atom", "volume_change_percent", "strain_along_x_percent", "strain_along_y_percent", "the_Cd–S_bond_that_stretches_most_ang", "gap_eV"], "rows": ["0.0 | 0.0 | 0.0 | 0.0 | 0.0 | 0.0 | 2.543 | 1.62", "1.0 | 0.48 | 0.4 | 0.3 | -0.2 | -0.5 | 2.547 | 1.6", "2.5 | 1.2 | 2.4 | 0.6 | -0.6 | -1.2 | 2.553 | 1.57", "5.0 | 2.29 | 9.0 | 1.0 | -1.3 | -2.5 | 2.564 | 1.52", "7.5 | 3.27 | 19.6 | 1.1 | -2.0 | -4.0 | 2.578 | 1.47", "10.0 | 4.19 | 33.3 | 1.1 | -2.8 | -5.5 | 2.594 | 1.43", "12.5 | 4.98 | 49.7 | 0.7 | -3.7 | -7.1 | 2.613 | 1.4", "15.0 | 5.6 | 68.0 | 0.0 | -4.6 | -8.8 | 2.633 | 1.38", "15.6 | 5.67 | 72.7 | -0.3 | -4.8 | -9.4 | 2.636 | 1.38", "16.2 | 5.8 | 77.6 | -0.5 | -5.0 | -9.9 | 2.641 | 1.38", "17.5 | 5.98 | 87.4 | -1.1 | -5.5 | -10.9 | 2.65 | 1.37", "19.1 | 6.08 | 99.7 | -2.1 | -6.1 | -12.5 | 2.661 | 1.37", "19.5 | 6.06 | 103.3 | -2.6 | -6.3 | -13.0 | 2.663 | 1.37", "20.0 | 6.03 | 107.0 | -3.0 | -6.5 | -13.6 | 2.666 | 1.37", "20.6 | 5.98 | 111.6 | -3.6 | -6.7 | -14.3 | 2.669 | 1.38", "21.2 | 5.64 | 116.1 | -4.7 | -6.9 | -15.6 | 2.668 | 1.39"]}, "tests_of_stability_r2SCAN": {"columns": ["strain_percent", "lowest_phonon", "stiffness_of_the_softest_long_wave_GPa"], "rows": ["17.5 | 0.96 THz at q = (0.5, 0, 0) | 3.8"]}, "path_PBEsol_strain_percent_and_stress_GPa": "0.0 0.01; 1.0 0.49; 2.5 1.23; 5.0 2.37; 7.5 3.45; 10.0 4.4; 12.5 5.23; 15.0 5.9; 17.5 6.28; 19.1 6.27; 20.0 6.35; 20.3 6.32; 20.6 6.32; 20.9 6.27; 21.2 6.01", "path_RPBE_strain_percent_and_stress_GPa": "0.0 0.0; 1.0 0.48; 2.5 1.16; 5.0 2.26; 7.5 3.24; 10.0 4.1; 12.5 4.84; 15.0 5.43; 17.5 5.88; 20.0 6.21; 22.5 6.41; 25.0 6.51; 27.5 6.47", "at_the_highest_stress_r2SCAN": {"space_group": "Cmc2_1 (36)", "stresses_xx_yy_zz_yz_xz_xy_GPa_tension_positive": [0.02, 0.0, 6.08, 0.0, 0.0, 0.0], "bonds_in_the_cell_with_their_lengths_unstrained_and_here_ang": ["4 Cd–S: 2.54 to 2.66", "2 Cd–S: 2.54 to 2.55", "2 Cd–S: 2.55 to 2.54"], "structure": {"cell_ang": [[0.0, 0.0, 4.955], [0.0, -3.155, -2.478], [6.35, 0.0, 0.0]], "atoms_ang": ["Cd -0.054 -2.150 0.000", "Cd 3.121 -1.006 2.478", "S 2.448 -1.704 0.000", "S 5.623 -1.452 2.478"]}}, "gaps_there_on_HSE06's_mesh_eV": {"HSE06": 1.88, "r2SCAN": 1.37}, "run_times": ["r²SCAN relaxation of the crystal, in VASP (4 atoms): 217 s on 16 vCPUs (AMD EPYC).", "r²SCAN relaxations along the path, in VASP, 3 runs (4 atoms): 401 to 1,260 s each on 16 vCPUs (AMD EPYC, Intel Xeon).", "HSE06 single point at the peak, in VASP (4 atoms): 377 s on 32 vCPUs (AMD EPYC).", "r²SCAN single point at the peak, in VASP (4 atoms): 26 s on 16 vCPUs (AMD EPYC).", "r²SCAN phonons and stiffness of the unstrained crystal, in VASP (32 atoms): 2,111 s on 32 vCPUs (AMD EPYC).", "r²SCAN phonons and stiffness of the strained crystal, in VASP (32 atoms): 3,595 s on 32 vCPUs (AMD EPYC).", "PBEsol relaxation of the crystal, in VASP (4 atoms): 63 s on 16 vCPUs (AMD EPYC).", "PBEsol relaxations along the path, in VASP (4 atoms): 882 s on 16 vCPUs (AMD EPYC).", "RPBE relaxation of the crystal, in VASP (4 atoms): 81 s on 16 vCPUs (AMD EPYC).", "RPBE relaxations along the path, in VASP (4 atoms): 890 s on 16 vCPUs (Intel Xeon)."]}